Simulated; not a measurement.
{"series": "Defects on a site of In in zinc-blende InP, at the charge +2", "what_changes": "the guest", "about": "These values are gathered from the members' own records, and the series may have further members that aren't given here. A pair of members is compared in the methods that have both. The methods disagree on it if two put it in opposite orders, each by more than any stated margin, and it's otherwise too close to tell if one is within that margin. Signs are counted likewise. A percentage is null where the mean size is within the margin. Agreement between methods doesn't show that they're right.", "quantities": [{"quantity": "the relaxation volume with the Fermi level tied to the conduction band's edge, in Å³", "methods_and_checks": ["Plane-wave PAW DFT, from supercells' stresses, with each method on its own lattice. Against measurements, and as a share of their mean size, HSE06 missed the volumes of 12 dopants in Si, Ge, GaAs and diamond by 20% on average, the pressure shifts of 16 levels in Si, Ge, GaAs and InP by 19%, and the traceless dipoles of 6 defects in Si and diamond by 26%, with every clear sign right. Most of those levels' shifts are largely the band's own. No other host was checked, and so no oxide or nitride."], "members": [{"member": "As on a site of In", "HSE06": 23.4, "DD-r²SCAN": 23.2, "r²SCAN": 23.1}, {"member": "Bi on a site of In", "HSE06": 40.1, "DD-r²SCAN": 40.1, "r²SCAN": 40.2}, {"member": "Nb on a site of In", "HSE06": 28.9, "DD-r²SCAN": 29.0, "r²SCAN": 28.3}, {"member": "P on a site of In", "HSE06": 15.6, "DD-r²SCAN": 15.5, "r²SCAN": 15.2}, {"member": "Re on a site of In", "HSE06": 21.8, "DD-r²SCAN": 21.5, "r²SCAN": 20.6}, {"member": "Sb on a site of In", "HSE06": 34.2, "DD-r²SCAN": 34.0, "r²SCAN": 33.9}, {"member": "Ta on a site of In", "HSE06": 29.0, "DD-r²SCAN": 28.7, "r²SCAN": 28.0}, {"member": "Tc on a site of In", "HSE06": 20.8, "DD-r²SCAN": 20.7, "r²SCAN": 19.7}], "agreement": {"margin": 0.7, "all methods": {"on_each_member's_sign": {"agree": 8, "disagree": 0}, "on_each_pair's_order": {"agree": 27, "disagree": 0, "too_close_to_tell": 1}}, "DD-r²SCAN against HSE06": {"on_each_member's_sign": {"agree": 8, "disagree": 0}, "on_each_pair's_order": {"agree": 27, "disagree": 0, "too_close_to_tell": 1}, "mean_difference": -0.138, "mean_absolute_difference_as_percent_of_the_mean_size": 0.6, "mean_absolute_difference_in_changes_between_members_as_percent_of_their_mean_size": 1.8}, "r²SCAN against HSE06": {"on_each_member's_sign": {"agree": 8, "disagree": 0}, "on_each_pair's_order": {"agree": 27, "disagree": 0, "too_close_to_tell": 1}, "mean_difference": -0.6, "mean_absolute_difference_as_percent_of_the_mean_size": 2.3, "mean_absolute_difference_in_changes_between_members_as_percent_of_their_mean_size": 5.8}}}]}